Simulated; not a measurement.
{"formula": "Gd(HF)(BF4)2F", "space_group": "P2_1/m", "property": "orbital make-up of the electronic states", "method": {"name": "r²SCAN, with Löwdin's projections of the states", "program": "our DFT code", "known_error": "In our tests on 61 crystals, our DFT code and VASP agreed within 0.05 eV on a centre and 1 point on a share nine times in ten, but another choice of orbitals often changes a share by 10 to 60% of itself, and typically moves a centre by 0.1 eV, or by 0.3 for an early metal's d and 0.7 for a metal's p."}, "notes": ["Our DFT code projects the states on free atoms' orbitals, made orthogonal by Löwdin's method, and our own script averages over energy, so counts and shares are approximate.", "A shell's centre is the mean energy of the middle 80% of its filled states, over all its element's atoms, and its marks are the means around their 10% and 90% points. Its count includes its share of the bonds, so a formally empty shell has one too.", "What a shell has below the lowest energy that is counted, as in the 2s bands of N, O and F, is left out, so its count can be short.", "r²SCAN puts Gd's filled 4f states about 3 eV too high, and its empty ones too low.", "Energies are from the valence-band top, and states are counted down to −12 eV. A shell may have gaps between its marks, so its centre is a mean and needn't be a level. Weight in a distant band can pull a mark far out, and the centre too.", "The shares of the highest filled and the lowest empty state are means over any states that are degenerate with them. Those within 0.3 eV can differ, since a flatter band nearby can outweigh that state.", "Most metals' empty p shells aren't projected on, so their neighbours' counts and shares take in part of that weight.", "The d shell of Gd is wide enough to take in part of the neighbours' states, so its weight in the filled states can be too high.", "These states are calculated without spin–orbit coupling, which would split Gd 4f.", "The remaining notes are on the crystal's structure and ground state.", "The gap of a halide in r²SCAN is typically 25 to 35% too narrow, by our tests.", "r²SCAN can choose the wrong magnetic order, or give one to a crystal that really has none."], "caution": "The crystal's structure or ground state is in some doubt; see the notes after the results.", "structure": {"cell": {"a": 7.03, "b": 5.759, "c": 8.648, "beta": 113.12}, "sites": [["Gd", "2e", 0.2307, 0.25, 0.1553], ["B", "2e", 0.4223, 0.25, 0.8107], ["B", "2e", 0.7399, 0.25, 0.5499], ["H", "2e", 0.9417, 0.25, 0.3559], ["F", "2a", 0, 0, 0], ["F", "2e", 0.2761, 0.25, 0.8852], ["F", "2e", 0.3311, 0.25, 0.6405], ["F", "2e", 0.5692, 0.25, 0.3966], ["F", "2e", 0.9212, 0.25, 0.5211], ["F", "2e", 0.9437, 0.25, 0.2453], ["F", "4f", 0.2642, 0.5521, 0.3566], ["F", "4f", 0.4488, 0.5516, 0.1304]], "relaxed_in": "r²SCAN", "starting_structure": "a guess, made by putting other elements into another crystal's structure, and relaxing or resizing it with learned potentials"}, "values": {"filled_shells": {"Gd 5d": {"electrons_per_atom": 0.9, "centre_eV": -2.87, "lower_mark_eV": -5.7, "upper_mark_eV": -0.9}, "Gd 4f": {"electrons_per_atom": 7.0, "centre_eV": -1.01, "lower_mark_eV": -1.7, "upper_mark_eV": -0.5}, "B 2p": {"electrons_per_atom": 0.8, "centre_eV": -4.61, "lower_mark_eV": -5.3, "upper_mark_eV": -3.1}, "H 1s": {"electrons_per_atom": 0.3, "centre_eV": -5.79, "lower_mark_eV": -6.7, "upper_mark_eV": -4.4}, "F 2p": {"electrons_per_atom": 5.5, "centre_eV": -2.11, "lower_mark_eV": -5.3, "upper_mark_eV": -0.4}}, "shares_within_0.3_eV_of_the_valence_band_top_percent": {"F 2p": 95, "Gd 4f": 5}, "shares_within_0.3_eV_of_the_conduction_band_bottom_percent": {"Gd 4f": 99, "F 2p": 1}, "shares_of_the_highest_filled_state_percent": {"F 2p": 95, "Gd 4f": 5}, "shares_of_the_lowest_empty_state_percent": {"Gd 4f": 99}}, "ground_state": {"method": "r²SCAN", "program": "our DFT code", "energy_above_hull_meV_per_atom": 0, "magnetic_order": "antiferromagnetic", "kind_of_order_is_decided_in_this_method": false}, "notes_on_the_results": {"notes": ["The remaining notes are on the crystal's structure and ground state.", "The magnetic order is undecided, since the lowest states are too close to rank with confidence.", "The gap depends on the order: in r²SCAN and on the same k-points, another state, with a net moment of 7.0 μB per formula unit, has a gap that is 0.08 eV narrower."]}, "run_times": {"this_property": ["Our DFT code, r²SCAN single point with density of states (28 atoms, 80 k-points, 630-point k-mesh for the density of states, spin-polarised): 6.1 min on 16 vCPUs (Intel Xeon)."]}}